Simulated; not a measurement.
{"material": "P4/mmm PdHg(110) on I-42d CuGaSe₂(103)", "family": "metals on semiconductors and insulators", "design": {"substrate": "CuGaSe2", "film": "PdHg", "fit": 1}, "method": "One abrupt interface between two stoichiometric slabs in vacuum, at 0 K, with the film strained to the substrate. Indices are on the axes of each space group's standard setting. Each crystal was relaxed beforehand in r²SCAN+rVV10 in VASP. The learned potential PET-MAD ranked its faces and endings, and with D3 chose the arrangement, and but for magnetic metals and some other magnets set the film's thinning and inner displacements and each slab's far face, which DFT holds as they are. r²SCAN+rVV10 in our DFT code (PAW, 480 eV, dipole correction) relaxed up to 6 Å on each side of the interface, and the same atoms of each slab alone, for up to three pairs of endings. The values are those of the pair with the highest work of separation less the cost of its two cuts, which is the potential's less what the bare slabs gain in DFT. Band edges are those of the unstrained bulk crystals in HSE06, plus any spin–orbit shift from r²SCAN in VASP, lined up by the atoms' potentials in each slab's middle, and followed to the interface along any field there.", "check_against_measurements": {"summary": "The barriers were compared with published measurements on 249 pairs, whatever face was measured and with a pair's two barriers related by its measured gap, and were 0.45 eV off for electrons and 0.53 for holes (root mean square), with the largest misses on wide gaps. Their differences between two substrates under one metal beat predicting none, though for electrons only narrowly without the gaps of over 5 eV, but those between two metals on one substrate didn't: they were 0.44 eV off against 0.38, though 70% of those measured at 0.2 eV or more had the right sign. The works were compared with those of 62 pairs, mostly from liquid drops on ceramics or glass and then raised by 28% (the median by which the solid metals' calculated surface energies exceed their liquids' measured surface tensions), and were 0.76 J/m² too high on average, most of all on nitrides, SiC and diamond, and their differences were worse than predicting none (1.04 against 0.54 J/m²). The dipole is unchecked. Where two metals' barriers were calculated to differ by 0.65 eV or more, the measured difference was typically a third of that, so a ranking of metals is the calculation's, and may not hold in real contacts. The 25 electron barriers that were calculated at 0.6 eV or less, with 1.5 eV or more for holes, were 0.5 eV too low on average. About a fifth of the library was added after this comparison: most of its magnets, ordered alloys and semimetals, every crystal of over 24 atoms, and those with Pr, Nd or a noble gas. Eleven electron barriers with those metals, seven of them Cr's, were then 0.77 eV off, or 0.43 without Cr on BN, which was 2.2 eV too low. Three more were stopped unfinished.", "properties": {"electron barrier": {"bar": "missed, with an error in a change of substrate of 0.63 eV, against a bar of 0.40 and 1.31 for predicting no change", "least_change_taken_as_resolved": "0.65 eV"}, "hole barrier": {"bar": "missed, with an error in a change of substrate of 0.80 eV, against a bar of 0.40 and 1.71 for predicting no change", "least_change_taken_as_resolved": "0.8 eV"}}, "failed": {"a barrier's change between two metals on one substrate": "an error of 0.44 eV, against a bar of 0.40 and 0.38 for predicting no change", "work of separation": "an error in a change of 1.04 J/m², against a bar of 0.45 and 0.54 for predicting no change"}}, "known_limit": "Against measurements of liquid metals on crystals with a gap, this method's works of separation did worse than predicting no change. They are those of ideal, clean faces, and can be many times the measured ones, above all on diamond, SiC and nitrides. Our DFT code often warns that a k-mesh, which is shifted off Γ, lacks the crystal's symmetry. For 107 bulk crystals with that warning, the HSE06 gaps were within 0.1 eV of VASP's. Its effect on the slabs is untested.", "warnings": ["Nothing tests how far the two crystals would react in time, or whether this interface could be grown. Other faces, endings or oxygen contents can give very different values."], "substrate": {"formula": "CuGaSe2", "space_group": "I-42d", "lattice_lengths_A": [5.594, 5.594, 11.04], "face": "(103)", "cells_in_the_ending": 1, "outer_planes_before_relaxing": "Se, Ga at 0.4 Å, Se at 0.8 Å, Ga at 1.1 Å", "on_the_relaxed_bare_face": "each element's outermost atom lies at a depth of 0.0 Å for Se, 1.1 Å for Ga and 2.0 Å for Cu", "hse06_gap_eV": 1.36, "r2scan_rvv10_gap_without_spin_orbit_coupling_eV": 0.59, "spin_orbit_coupling_included": true, "bare_ionisation_energy_eV": 6.03, "bare_electron_affinity_eV": 4.67}, "film": {"formula": "PdHg", "space_group": "P4/mmm", "lattice_lengths_A": [3.03, 3.03, 3.791], "face": "(110)", "cells_in_the_ending": 1, "outer_planes_before_relaxing": "PdHg, PdHg at 2.1 Å", "on_the_relaxed_bare_face": "each element's outermost atom lies at a depth of 0.0 Å for Hg and 0.3 Å for Pd", "note": "The lattice lengths are the unstrained crystal's, and the bare levels the strained film's.", "bare_work_function_eV": 4.5}, "fit": "7 cells of PdHg(110) on 2 of CuGaSe₂(103), with [1-11] along [010], in 112.4 Å² and 212 atoms; the film is strained by +1.4% and −2.5% in the plane and +0.9% along its normal", "values": {"electron_barrier_eV": 0.73, "hole_barrier_eV": 0.63, "work_of_separation_J_per_m2": 1.05, "shortest_distance_across_A": 2.47, "interface_dipole_eV": -0.91}, "standard_errors": {"work_of_separation_J_per_m2": 0.01, "electron_barrier_eV": 0.01, "hole_barrier_eV": 0.01, "interface_dipole_eV": 0.15, "shortest_distance_across_A": 0.02}, "definitions": {"electron_barrier_eV": "The substrate's conduction edge less the Fermi level.", "hole_barrier_eV": "The Fermi level less the substrate's valence edge.", "work_of_separation_J_per_m2": "The energy to part the interface into two relaxed slabs, with the film still strained.", "shortest_distance_across_A": "The shortest distance between an atom of the substrate and one of the film.", "interface_dipole_eV": "How far joining raises the film's levels against the substrate's, from where a common vacuum level puts them.", "standard_errors": "Rough allowances for tied endings, a field in a slab, charge in r²SCAN's bands or a semimetal's gap on the k-mesh. They aren't statistical, and leave out the method's own error."}, "search": ["the learned potential PET-MAD, with D3's dispersion, relaxed 32 placings of 2 pairs of endings, and has a work of separation of 0.99 J/m² for this one", "CuGaSe₂ ends, before relaxing and in one cell of its face, in Se, Ga at 0.4 Å, Se at 0.8 Å, Ga at 1.1 Å", "PdHg ends, before relaxing and in one cell of its face, in PdHg, PdHg at 2.1 Å", "PdHg's (110) is (100) on the fcc-like axes that are often used for it"], "other_endings": ["in the same DFT with CuGaSe₂ ending in Cu, Se at 0.4 Å, Cu at 0.8 Å, Se at 1.2 Å, which ranks 0.03 J/m² behind: electron barrier 0.74 eV, hole barrier 0.62 eV, dipole −0.60 eV and work of separation 1.02 J/m², with a bare ionisation energy of 5.72 eV for CuGaSe₂ and Pd–Cu nearest across (its joined cell's furthest atom, of Cu, moved 1.65 Å; less sure, for a rearranged joined cell)", "another pair of endings ties with the first, in this ranking or in the potential's alone, so its values could have come first"], "bonding": "shortest distance across 2.47 Å (Pd–Ga, the film's atom first); contacts within 1.17 times their covalent radii and 0.7 Å of both atoms' shortest: Pd–Ga 3.6 per nm² at 2.47–2.55 Å, Pd–Se 4.4 per nm² at 2.50–2.81 Å, Hg–Se 1.8 per nm² at 2.65–2.83 Å, Hg–Ga 2.7 per nm² at 2.80–2.90 Å", "structure": {"cell_A": [[5.594, 0.0, 0.0], [0.0, 20.089, 0.0], [0.0, 0.0, 50.4]], "symbols": "Cu Se Cu Se Ga Se Ga Se Cu Se Cu Se Ga Se Ga Se Cu Se Cu Se Ga Se Ga Se Cu Se Cu Se Ga Se Ga Se Cu Se Cu Se Ga Se Ga Se Cu Se Cu Se Ga Se Ga Se Cu Se Cu Se Ga Se Ga Se Cu Se Cu Se Ga Se Ga Se Cu Se Cu Se Ga Se Ga Se Cu Se Cu Se Ga Se Ga Se Cu Se Cu Se Ga Se Ga Se Cu Se Cu Se Ga Se Ga Se Cu Se Cu Se Ga Se Ga Se Cu Se Cu Se Ga Se Ga Se Cu Se Cu Se Ga Se Ga Se Cu Se Cu Se Ga Se Ga Se Pd Hg Pd Hg Pd Hg Pd Hg Pd Hg Pd Hg Pd Hg Pd Hg Pd Hg Pd Hg Pd Hg Pd Hg Pd Hg Pd Hg Pd Hg Pd Hg Pd Hg Pd Hg Pd Hg Pd Hg Pd Hg Pd Hg Pd Hg Pd Hg Pd Hg Pd Hg Pd Hg Pd Hg Pd Hg Pd Hg Pd Hg Pd Hg Pd Hg Pd Hg Pd Hg Pd Hg Pd Hg Pd Hg Pd Hg Pd Hg Pd Hg Pd Hg", "substrate_atoms": 128, "positions_from_the_learned_potential_A": [[2.65, 0.66, 7.58], [3.85, 9.32, 6.87], [5.12, 7.65, 7.97], [4.08, 5.57, 7.5], [5.16, 3.94, 8.67], [4.25, 1.71, 8.77], [2.87, 9.73, 8.98], [1.41, 7.81, 9.41], [3.03, 5.92, 9.62], [1.43, 4.07, 10.18], [2.71, 2.08, 10.61], [1.38, 0.13, 10.99], [0.03, 8.26, 11.34], [4.16, 6.34, 11.72], [5.59, 4.43, 12.12], [4.2, 2.48, 12.49], [5.59, 0.57, 12.89], [1.42, 8.69, 13.27], [2.8, 6.76, 13.66], [1.4, 4.86, 14.05], [2.8, 2.91, 14.43], [1.38, 0.98, 14.81], [5.59, 9.1, 15.2], [4.2, 7.16, 15.57], [5.59, 5.25, 15.96], [4.22, 3.32, 16.35], [5.59, 1.39, 16.73], [1.4, 9.53, 17.13], [2.8, 7.58, 17.5], [1.38, 5.66, 17.89], [2.8, 3.73, 18.27], [1.4, 1.79, 18.64], [5.59, 9.92, 19.04], [4.22, 7.99, 19.42], [5.59, 6.07, 19.81], [4.2, 4.16, 20.2], [5.59, 2.21, 20.58], [4.17, 0.29, 20.96], [2.8, 8.4, 21.34], [1.4, 6.46, 21.72], [2.8, 4.55, 22.11], [1.42, 2.62, 22.5], [2.8, 0.7, 22.88], [4.2, 8.83, 23.28], [5.59, 6.89, 23.65], [4.17, 4.96, 24.03], [5.59, 3.03, 24.42], [4.2, 1.09, 24.79], [2.8, 9.22, 25.19], [1.45, 7.28, 25.56], [2.89, 5.41, 26.04], [1.45, 3.49, 26.33], [2.81, 1.53, 26.73], [4.22, 9.6, 27.03], [0.06, 7.67, 27.51], [4.22, 5.82, 27.99], [0.1, 3.97, 28.28], [4.4, 1.95, 28.5], [5.5, 19.95, 28.95], [1.39, 8.14, 29.43], [3.01, 6.42, 30.11], [1.6, 4.36, 30.11], [3.16, 2.41, 30.51], [1.56, 0.45, 30.58], [5.45, 10.71, 7.58], [1.05, 19.36, 6.87], [2.33, 17.7, 7.97], [1.29, 15.62, 7.5], [2.37, 13.98, 8.67], [1.45, 11.75, 8.77], [0.08, 19.78, 8.98], [4.21, 17.85, 9.41], [0.23, 15.97, 9.62], [4.23, 14.12, 10.18], [5.51, 12.13, 10.61], [4.18, 10.18, 10.99], [2.82, 18.3, 11.34], [1.37, 16.39, 11.72], [2.8, 14.47, 12.12], [1.4, 12.53, 12.49], [2.8, 10.62, 12.89], [4.22, 18.74, 13.27], [5.59, 16.81, 13.66], [4.2, 14.9, 14.05], [5.59, 12.96, 14.43], [4.17, 11.03, 14.81], [2.8, 19.15, 15.2], [1.4, 17.2, 15.57], [2.8, 15.29, 15.96], [1.42, 13.37, 16.35], [2.8, 11.44, 16.73], [4.2, 19.57, 17.13], [5.59, 17.63, 17.5], [4.17, 15.7, 17.89], [5.59, 13.78, 18.27], [4.2, 11.83, 18.64], [2.8, 19.97, 19.04], [1.42, 18.04, 19.42], [2.8, 16.11, 19.81], [1.4, 14.2, 20.2], [2.8, 12.26, 20.58], [1.38, 10.33, 20.96], [5.59, 18.45, 21.34], [4.2, 16.5, 21.72], [5.59, 14.6, 22.11], [4.22, 12.67, 22.5], [5.59, 10.74, 22.88], [1.4, 18.88, 23.28], [2.8, 16.93, 23.65], [1.38, 15.01, 24.03], [2.8, 13.08, 24.42], [1.4, 11.13, 24.79], [5.59, 19.27, 25.19], [4.2, 17.33, 25.59], [0.05, 15.44, 26.01], [4.2, 13.53, 26.34], [5.57, 11.56, 26.69], [1.4, 19.67, 27.07], [2.77, 17.71, 27.54], [1.28, 15.85, 28.03], [2.67, 13.94, 28.13], [1.44, 11.94, 28.57], [2.72, 9.97, 28.83], [4.09, 18.12, 29.48], [5.5, 16.2, 30.15], [3.99, 14.04, 30.11], [5.5, 12.1, 30.43], [4.28, 9.88, 30.69], [5.2, 6.6, 43.17], [4.8, 9.47, 43.53], [3.6, 8.03, 41.18], [0.8, 8.03, 41.15], [5.2, 6.6, 39.02], [4.79, 9.47, 39.02], [3.58, 8.04, 36.83], [0.78, 8.04, 36.84], [5.26, 6.61, 34.65], [4.66, 9.4, 34.58], [3.69, 7.66, 32.25], [0.89, 8.04, 32.37], [2.0, 9.47, 43.17], [1.6, 12.34, 43.53], [0.4, 10.9, 41.18], [3.2, 10.9, 41.15], [2.0, 9.47, 39.02], [1.6, 12.34, 39.02], [0.36, 10.87, 36.84], [3.16, 10.88, 36.84], [1.88, 9.45, 34.66], [1.59, 12.36, 34.73], [0.19, 11.01, 32.64], [2.89, 11.18, 32.5], [1.2, 15.21, 43.17], [0.8, 18.08, 43.53], [5.2, 16.64, 41.18], [2.4, 16.64, 41.15], [1.2, 15.21, 39.02], [0.8, 18.08, 39.02], [5.25, 16.63, 36.89], [2.46, 16.64, 36.89], [1.36, 15.23, 34.75], [0.84, 18.05, 34.77], [5.39, 16.67, 32.58], [2.55, 16.75, 32.24], [4.4, 12.34, 43.17], [4.0, 15.21, 43.53], [2.8, 13.77, 41.18], [0.0, 13.77, 41.15], [4.4, 12.34, 39.02], [4.0, 15.21, 39.02], [2.83, 13.77, 36.88], [0.03, 13.76, 36.87], [4.37, 12.37, 34.78], [4.13, 15.24, 34.72], [3.09, 14.03, 32.51], [0.35, 13.9, 32.51], [0.4, 0.86, 43.17], [0.0, 3.73, 43.53], [4.4, 2.29, 41.18], [1.6, 2.29, 41.15], [0.4, 0.86, 39.02], [5.59, 3.73, 39.02], [4.38, 2.31, 36.89], [1.57, 2.31, 36.88], [0.33, 0.83, 34.79], [5.56, 3.78, 34.75], [4.23, 2.22, 32.71], [1.4, 2.34, 32.69], [3.6, 18.08, 43.17], [3.2, 0.86, 43.53], [2.0, 19.51, 41.18], [4.8, 19.51, 41.15], [3.6, 18.08, 39.02], [3.2, 0.86, 39.02], [1.98, 19.5, 36.91], [4.78, 19.49, 36.89], [3.65, 18.04, 34.68], [3.14, 0.83, 34.81], [2.04, 19.44, 32.74], [4.79, 19.5, 32.43], [2.8, 3.73, 43.17], [2.4, 6.6, 43.53], [1.2, 5.16, 41.18], [4.0, 5.16, 41.15], [2.8, 3.73, 39.02], [2.4, 6.6, 39.02], [1.21, 5.2, 36.87], [4.0, 5.2, 36.86], [2.77, 3.77, 34.77], [2.46, 6.62, 34.64], [1.28, 5.2, 32.55], [4.13, 4.96, 32.34]], "relaxed_positions_A": [[2.65, 0.66, 7.58], [3.85, 9.32, 6.87], [5.12, 7.65, 7.97], [4.08, 5.57, 7.5], [5.16, 3.94, 8.67], [4.25, 1.71, 8.77], [2.87, 9.73, 8.98], [1.41, 7.81, 9.41], [3.03, 5.92, 9.62], [1.43, 4.07, 10.18], [2.71, 2.08, 10.61], [1.38, 0.13, 10.99], [0.03, 8.26, 11.34], [4.16, 6.34, 11.72], [5.59, 4.43, 12.12], [4.2, 2.48, 12.49], [5.59, 0.57, 12.89], [1.42, 8.69, 13.27], [2.8, 6.76, 13.66], [1.4, 4.86, 14.05], [2.8, 2.91, 14.43], [1.38, 0.98, 14.81], [5.59, 9.1, 15.2], [4.2, 7.16, 15.57], [5.59, 5.25, 15.96], [4.22, 3.32, 16.35], [5.59, 1.39, 16.73], [1.4, 9.53, 17.13], [2.8, 7.58, 17.5], [1.38, 5.66, 17.89], [2.8, 3.73, 18.27], [1.4, 1.79, 18.64], [5.59, 9.92, 19.04], [4.22, 7.99, 19.42], [5.59, 6.07, 19.81], [4.2, 4.16, 20.2], [5.59, 2.21, 20.58], [4.17, 0.29, 20.96], [2.8, 8.4, 21.34], [1.4, 6.46, 21.72], [2.8, 4.55, 22.11], [1.42, 2.62, 22.5], [2.8, 0.7, 22.88], [4.2, 8.83, 23.28], [5.59, 6.89, 23.65], [4.17, 4.96, 24.03], [5.59, 3.03, 24.42], [4.2, 1.09, 24.79], [2.8, 9.22, 25.19], [1.44, 7.29, 25.56], [2.88, 5.41, 26.01], [1.46, 3.49, 26.32], [2.81, 1.52, 26.74], [4.21, 9.6, 27.04], [0.06, 7.68, 27.51], [4.21, 5.83, 27.96], [0.1, 4.0, 28.22], [4.41, 1.97, 28.5], [5.5, 19.97, 28.97], [1.4, 8.14, 29.44], [3.01, 6.41, 30.11], [1.56, 4.38, 30.09], [3.13, 2.46, 30.49], [1.63, 0.48, 30.52], [5.45, 10.71, 7.58], [1.05, 19.36, 6.87], [2.33, 17.7, 7.97], [1.29, 15.62, 7.5], [2.37, 13.98, 8.67], [1.45, 11.75, 8.77], [0.08, 19.78, 8.98], [4.21, 17.85, 9.41], [0.23, 15.97, 9.62], [4.23, 14.12, 10.18], [5.51, 12.13, 10.61], [4.18, 10.18, 10.99], [2.82, 18.3, 11.34], [1.37, 16.39, 11.72], [2.8, 14.47, 12.12], [1.4, 12.53, 12.49], [2.8, 10.62, 12.89], [4.22, 18.74, 13.27], [5.59, 16.81, 13.66], [4.2, 14.9, 14.05], [5.59, 12.96, 14.43], [4.17, 11.03, 14.81], [2.8, 19.15, 15.2], [1.4, 17.2, 15.57], [2.8, 15.29, 15.96], [1.42, 13.37, 16.35], [2.8, 11.44, 16.73], [4.2, 19.57, 17.13], [5.59, 17.63, 17.5], [4.17, 15.7, 17.89], [5.59, 13.78, 18.27], [4.2, 11.83, 18.64], [2.8, 19.97, 19.04], [1.42, 18.04, 19.42], [2.8, 16.11, 19.81], [1.4, 14.2, 20.2], [2.8, 12.26, 20.58], [1.38, 10.33, 20.96], [5.59, 18.45, 21.34], [4.2, 16.5, 21.72], [5.59, 14.6, 22.11], [4.22, 12.67, 22.5], [5.59, 10.74, 22.88], [1.4, 18.88, 23.28], [2.8, 16.93, 23.65], [1.38, 15.01, 24.03], [2.8, 13.08, 24.42], [1.4, 11.13, 24.79], [5.59, 19.27, 25.19], [4.2, 17.33, 25.59], [0.04, 15.44, 26.0], [4.2, 13.53, 26.35], [5.57, 11.55, 26.69], [1.39, 19.66, 27.08], [2.78, 17.71, 27.54], [1.28, 15.85, 28.01], [2.68, 13.96, 28.14], [1.44, 11.96, 28.57], [2.72, 10.0, 28.85], [4.09, 18.13, 29.5], [5.52, 16.21, 30.16], [4.01, 14.05, 30.13], [5.51, 12.1, 30.44], [4.34, 9.88, 30.66], [5.18, 6.59, 43.16], [4.78, 9.46, 43.52], [3.58, 8.03, 41.16], [0.79, 8.03, 41.14], [5.18, 6.59, 39.0], [4.78, 9.46, 39.01], [3.58, 8.03, 36.81], [0.78, 8.03, 36.83], [5.26, 6.6, 34.67], [4.66, 9.39, 34.56], [3.76, 7.62, 32.22], [0.93, 8.03, 32.4], [1.99, 9.46, 43.16], [1.59, 12.33, 43.52], [0.39, 10.9, 41.16], [3.18, 10.9, 41.14], [1.98, 9.46, 39.0], [1.58, 12.33, 39.01], [0.35, 10.87, 36.83], [3.15, 10.87, 36.84], [1.88, 9.45, 34.68], [1.58, 12.35, 34.72], [0.25, 10.98, 32.63], [2.94, 11.14, 32.52], [1.19, 15.2, 43.16], [0.79, 18.07, 43.52], [5.18, 16.64, 41.16], [2.38, 16.64, 41.14], [1.18, 15.2, 39.0], [0.78, 18.07, 39.01], [5.23, 16.62, 36.87], [2.44, 16.63, 36.88], [1.32, 15.23, 34.77], [0.83, 18.06, 34.76], [5.38, 16.67, 32.6], [2.53, 16.75, 32.29], [4.38, 12.33, 43.16], [3.98, 15.2, 43.52], [2.78, 13.77, 41.16], [-0.01, 13.77, 41.14], [4.38, 12.33, 39.0], [3.98, 15.2, 39.01], [2.81, 13.77, 36.86], [0.01, 13.76, 36.86], [4.36, 12.33, 34.78], [4.09, 15.23, 34.7], [3.0, 14.01, 32.51], [0.25, 13.87, 32.58], [0.39, 0.85, 43.16], [-0.01, 3.72, 43.52], [4.38, 2.29, 41.16], [1.58, 2.29, 41.14], [0.38, 0.85, 39.0], [5.58, 3.72, 39.01], [4.36, 2.31, 36.88], [1.56, 2.31, 36.87], [0.3, 0.83, 34.81], [5.55, 3.77, 34.74], [4.19, 2.21, 32.72], [1.35, 2.3, 32.68], [3.58, 18.07, 43.16], [3.18, 0.85, 43.52], [1.99, 19.51, 41.16], [4.78, 19.51, 41.14], [3.58, 18.07, 39.0], [3.18, 0.85, 39.01], [1.97, 19.49, 36.9], [4.76, 19.48, 36.88], [3.62, 18.03, 34.71], [3.12, 0.82, 34.8], [2.0, 19.46, 32.73], [4.77, 19.48, 32.45], [2.79, 3.72, 43.16], [2.38, 6.59, 43.52], [1.19, 5.16, 41.16], [3.98, 5.16, 41.14], [2.78, 3.72, 39.0], [2.38, 6.59, 39.01], [1.2, 5.2, 36.85], [3.99, 5.2, 36.85], [2.76, 3.75, 34.78], [2.47, 6.61, 34.6], [1.23, 5.16, 32.56], [4.09, 4.94, 32.37]], "largest_force_eV_per_A": 0.014}, "run_times": ["structure search with the learned potential PET-MAD and D3 (212 atoms): 458 s on 16 vCPUs (AMD EPYC).", "r²SCAN+rVV10 potentials and edges of a bulk crystal in our DFT code (8 atoms): 7 s on 16 vCPUs (AMD EPYC).", "HSE06 band edges of a bulk crystal in our DFT code (8 atoms): 14 s on 16 vCPUs (AMD EPYC).", "r²SCAN+rVV10 relaxation of a slab in our DFT code, 2 runs (212 atoms): 1,196 to 1,538 s each on 60 vCPUs (AMD EPYC, Intel Xeon).", "r²SCAN+rVV10 single point of a slab in our DFT code, 2 runs (212 atoms): 603 to 860 s each on 60 vCPUs (AMD EPYC, Intel Xeon).", "r²SCAN+rVV10 relaxation of a slab in our DFT code, 3 runs (84 to 128 atoms): 125 to 375 s each on 16 vCPUs (AMD EPYC).", "r²SCAN+rVV10 single point of a slab in our DFT code, 3 runs (84 to 128 atoms): 64 to 381 s each on 16 vCPUs (AMD EPYC)."]}